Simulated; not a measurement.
{"formula": "CsTlSnS3", "space_group": "P-1", "property": "orbital make-up of the electronic states", "method": {"name": "r²SCAN+rVV10, with Löwdin's projections of the states", "program": "our DFT code", "known_error": "In our tests on 61 crystals, our DFT code and VASP agreed within 0.05 eV on a centre and 1 point on a share nine times in ten, but another choice of orbitals often changes a share by 10 to 60% of itself, and typically moves a centre by 0.1 eV, or by 0.3 for an early metal's d and 0.7 for a metal's p."}, "notes": ["Our DFT code projects the states on free atoms' orbitals, made orthogonal by Löwdin's method, and our own script averages over energy, so counts and shares are approximate.", "A shell's centre is the mean energy of the middle 80% of its filled states, over all its element's atoms, and its marks are the means around their 10% and 90% points. Its count includes its share of the bonds, so a formally empty shell has one too.", "Energies are from the valence-band top, and states are counted down to −17 eV. A shell may have gaps between its marks, so its centre is a mean and needn't be a level. Weight in a distant band can pull a mark far out, and the centre too.", "The shares of the highest filled and the lowest empty state are means over any states that are degenerate with them. Those within 0.3 eV can differ, since a flatter band nearby can outweigh that state.", "The rest of the states lies in shells that aren't named, such as most elements' outer s, or in no orbital, as between the atoms. Most metals' empty p shells aren't projected on, so their neighbours' counts and shares take in part of that weight.", "The empty d shell of Cs isn't projected on, so the other atoms' shares take in part of that weight.", "These states are calculated without spin–orbit coupling, which would split Cs 5p, Sn 5p and Tl 6p.", "The remaining notes are on the crystal's structure and ground state.", "The gap in r²SCAN+rVV10 is typically 20 to 30% too narrow, by our tests."], "values": {"filled_shells": {"Cs 5p": {"electrons_per_atom": 6.0, "centre_eV": -7.73, "lower_mark_eV": -7.9, "upper_mark_eV": -7.5}, "Tl 6s": {"electrons_per_atom": 1.9, "centre_eV": -3.85, "lower_mark_eV": -5.1, "upper_mark_eV": -0.4}, "Tl 6p": {"electrons_per_atom": 0.9, "centre_eV": null, "lower_mark_eV": null, "upper_mark_eV": -0.7}, "Sn 5s": {"electrons_per_atom": 1.2, "centre_eV": -8.19, "lower_mark_eV": -13.6, "upper_mark_eV": -5.5}, "Sn 5p": {"electrons_per_atom": 2.0, "centre_eV": null, "lower_mark_eV": null, "upper_mark_eV": -2.2}, "S 3p": {"electrons_per_atom": 4.7, "centre_eV": -1.83, "lower_mark_eV": -4.8, "upper_mark_eV": -0.6}}, "shares_within_0.3_eV_of_the_valence_band_top_percent": {"S 3p": 71, "Tl 6s": 20, "Tl 6p": 4, "Sn 5p": 1, "the rest": 3}, "shares_within_0.3_eV_of_the_conduction_band_bottom_percent": {"S 3p": 37, "Sn 5s": 29, "Tl 6p": 19, "Sn 5p": 4, "the rest": 12}, "shares_of_the_highest_filled_state_percent": {"S 3p": 71, "Tl 6s": 22, "Tl 6p": 4, "the rest": 2}, "shares_of_the_lowest_empty_state_percent": {"S 3p": 37, "Sn 5s": 30, "Tl 6p": 18, "Sn 5p": 4, "the rest": 10}}, "structure": {"cell": {"a": 7.035, "b": 7.435, "c": 8.817, "alpha": 75.19, "beta": 67.4, "gamma": 65.79}, "sites": [["Cs", "2i", 0.2159, 0.4302, 0.1722], ["Tl", "2i", 0.4173, 0.8024, 0.3853], ["Sn", "2i", 0.128, 0.9511, 0.8018], ["S", "2i", 0.164, 0.1911, 0.5716], ["S", "2i", 0.2547, 0.9821, 0.0163], ["S", "2i", 0.3001, 0.6206, 0.7388]], "relaxed_in": "r²SCAN+rVV10", "starting_structure": "a guess, made by putting other elements into another crystal's structure, and relaxing or resizing it with learned potentials"}, "ground_state": {"method": "r²SCAN+rVV10", "program": "our DFT code", "energy_above_hull_meV_per_atom": 9, "magnetic_order": "none"}, "notes_on_the_results": {"notes": ["Part of Tl 6p lies far down, among the s bands, which pull its lower mark down to −12.1 eV, and can pull its centre too, which comes out at −3.50 eV, so neither is given as a value.", "Part of Sn 5p lies far down, among the s bands, which pull its lower mark down to −12.2 eV, and can pull its centre too, which comes out at −5.64 eV, so neither is given as a value.", "The highest energy at which Cs 5p holds most of the states is −7.53 eV, and the next band begins 0.80 eV above that."]}, "run_times": {"this_property": ["Our DFT code, r²SCAN+rVV10 single point with density of states (12 atoms, 48 k-points, 567-point k-mesh for the density of states): 79 s on 16 vCPUs (Intel Xeon)."]}}